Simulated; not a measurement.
{"series": "On NiF₂(110), one Ni atom takes 1 of a neutral base", "what_changes": "the ligand", "about": "These values are gathered from the members' own records, and the series may have further members that aren't given here. A pair of members is compared in the methods that have both. The methods disagree on it if two put it in opposite orders, each by more than any stated margin, and it's otherwise too close to tell if one is within that margin. Signs are counted likewise. A percentage is null where the mean size is within the margin. Agreement between methods doesn't show that they're right.", "quantities": [{"quantity": "the energy to take up the last ligand, in eV", "methods_and_checks": ["A model of a step in thermal atomic layer etching. Materials and reagents are varied systematically, so this pair needn't be a known or workable etch. Each value is the energy of its equation's right side less the left, so a large positive one is a very unfavourable step. What isn't in square brackets is a gas. Each gas is the one written molecule, though some would condense or form dimers, as those of Al and Ga do strongly. Plane-wave PAW DFT, with no zero-point terms. Learned potentials proposed the structures, r²SCAN+rVV10 converged them, and any other method is a single point on those. RPBE has no dispersion term, so can put a state that dispersion binds, as it does a large adsorbed molecule, far too high. This sort of step hasn't been checked against measurements on surfaces. With two or more ligands on the atom, one search alone can miss a far lower form. "], "members": [{"member": "NH₃", "note": "[surface] + NH₃ → [Ni with 1 NH₃].", "r²SCAN+rVV10": -1.85, "HSE06-D3(BJ)": -1.7, "rev-vdW-DF2": -1.73, "RPBE": -1.2, "ωB97M-V": -1.75}, {"member": "PMe₃", "note": "[surface] + PMe₃ → [Ni with 1 PMe₃]. PMe₃ is trimethylphosphine. Its own record lists a doubt.", "r²SCAN+rVV10": -2.27, "HSE06-D3(BJ)": -2.07, "rev-vdW-DF2": -2.17, "RPBE": -1.09, "ωB97M-V": -2.06}, {"member": "TMEDA", "note": "[surface] + TMEDA → [Ni with 1 TMEDA]. TMEDA is tetramethylethylenediamine.", "r²SCAN+rVV10": -3.19, "HSE06-D3(BJ)": -2.68, "rev-vdW-DF2": -2.82, "RPBE": -0.6, "ωB97M-V": -3.08}, {"member": "py", "note": "[surface] + pyridine → [Ni with 1 py]. py is pyridine.", "r²SCAN+rVV10": -2.01, "HSE06-D3(BJ)": -1.83, "rev-vdW-DF2": -1.85, "RPBE": -0.95, "ωB97M-V": -1.91}], "agreement": {"margin": 0.03, "all methods but RPBE": {"on_each_member's_sign": {"agree": 4, "disagree": 0}, "on_each_pair's_order": {"agree": 6, "disagree": 0}}, "all methods": {"on_each_member's_sign": {"agree": 4, "disagree": 0}, "on_each_pair's_order": {"agree": 1, "disagree": 5}}, "HSE06-D3(BJ) against r²SCAN+rVV10": {"on_each_member's_sign": {"agree": 4, "disagree": 0}, "on_each_pair's_order": {"agree": 6, "disagree": 0}, "mean_difference": 0.26, "mean_absolute_difference_as_percent_of_the_mean_size": 11.2, "mean_absolute_difference_in_changes_between_members_as_percent_of_their_mean_size": 25.7}, "rev-vdW-DF2 against r²SCAN+rVV10": {"on_each_member's_sign": {"agree": 4, "disagree": 0}, "on_each_pair's_order": {"agree": 6, "disagree": 0}, "mean_difference": 0.188, "mean_absolute_difference_as_percent_of_the_mean_size": 8.0, "mean_absolute_difference_in_changes_between_members_as_percent_of_their_mean_size": 19.9}, "ωB97M-V against r²SCAN+rVV10": {"on_each_member's_sign": {"agree": 4, "disagree": 0}, "on_each_pair's_order": {"agree": 6, "disagree": 0}, "mean_difference": 0.13, "mean_absolute_difference_as_percent_of_the_mean_size": 5.6, "mean_absolute_difference_in_changes_between_members_as_percent_of_their_mean_size": 7.9}, "RPBE against r²SCAN+rVV10": {"on_each_member's_sign": {"agree": 4, "disagree": 0}, "on_each_pair's_order": {"agree": 1, "disagree": 5}, "mean_difference": 1.37, "mean_absolute_difference_as_percent_of_the_mean_size": 58.8, "mean_absolute_difference_in_changes_between_members_as_percent_of_their_mean_size": 138.8}}}, {"quantity": "the energy for the atom to leave with its ligands, in eV", "methods_and_checks": ["A model of a step in thermal atomic layer etching. Materials and reagents are varied systematically, so this pair needn't be a known or workable etch. Each value is the energy of its equation's right side less the left, so a large positive one is a very unfavourable step. What isn't in square brackets is a gas. Each gas is the one written molecule, though some would condense or form dimers, as those of Al and Ga do strongly. Plane-wave PAW DFT, with no zero-point terms. Learned potentials proposed the structures, r²SCAN+rVV10 converged them, and any other method is a single point on those. RPBE has no dispersion term, so can put a state that dispersion binds, as it does a large adsorbed molecule, far too high. This sort of step hasn't been checked against measurements on surfaces. With two or more ligands on the atom, one search alone can miss a far lower form. "], "members": [{"member": "NH₃", "note": "[Ni with 1 NH₃] → [vacancy] + NiF₂(NH₃). In r²SCAN+rVV10 the vacancy can heal by 0.9 eV. HSE06-D3(BJ) is less sure here.", "r²SCAN+rVV10": 6.04, "HSE06-D3(BJ)": 5.49, "rev-vdW-DF2": 4.65, "RPBE": 2.97, "ωB97M-V": 5.96}, {"member": "PMe₃", "note": "[Ni with 1 PMe₃] → [vacancy] + NiF₂(PMe₃). In r²SCAN+rVV10 another spin of NiF₂(PMe₃) lies within 0.3 eV, which the other methods didn't calculate and may prefer. The Ni ion's spin changes, on which methods differ much. In r²SCAN+rVV10 the vacancy can heal by 0.9 eV. HSE06-D3(BJ) is less sure here. Its own record lists a doubt.", "r²SCAN+rVV10": 6.15, "HSE06-D3(BJ)": 5.87, "rev-vdW-DF2": 4.33, "RPBE": 2.41, "ωB97M-V": 6.31}, {"member": "TMEDA", "note": "[Ni with 1 TMEDA] → [vacancy] + NiF₂(TMEDA). In r²SCAN+rVV10 another spin of NiF₂(TMEDA) lies within 0.3 eV, which the other methods didn't calculate and may prefer. In r²SCAN+rVV10 the vacancy can heal by 0.9 eV. HSE06-D3(BJ) is less sure here.", "r²SCAN+rVV10": 6.31, "HSE06-D3(BJ)": 5.57, "rev-vdW-DF2": 4.95, "RPBE": 2.0, "ωB97M-V": 6.26}, {"member": "py", "note": "[Ni with 1 py] → [vacancy] + NiF₂(py). In r²SCAN+rVV10 the vacancy can heal by 0.9 eV. HSE06-D3(BJ) is less sure here.", "r²SCAN+rVV10": 5.97, "HSE06-D3(BJ)": 5.42, "rev-vdW-DF2": 4.57, "RPBE": 2.62, "ωB97M-V": 5.91}], "agreement": {"margin": 0.03, "all methods but RPBE": {"on_each_member's_sign": {"agree": 4, "disagree": 0}, "on_each_pair's_order": {"agree": 3, "disagree": 3}}, "all methods": {"on_each_member's_sign": {"agree": 4, "disagree": 0}, "on_each_pair's_order": {"agree": 1, "disagree": 5}}, "HSE06-D3(BJ) against r²SCAN+rVV10": {"on_each_member's_sign": {"agree": 4, "disagree": 0}, "on_each_pair's_order": {"agree": 5, "disagree": 1}, "mean_difference": -0.53, "mean_absolute_difference_as_percent_of_the_mean_size": 8.7, "mean_absolute_difference_in_changes_between_members_as_percent_of_their_mean_size": 122.1}, "rev-vdW-DF2 against r²SCAN+rVV10": {"on_each_member's_sign": {"agree": 4, "disagree": 0}, "on_each_pair's_order": {"agree": 4, "disagree": 2}, "mean_difference": -1.49, "mean_absolute_difference_as_percent_of_the_mean_size": 24.4, "mean_absolute_difference_in_changes_between_members_as_percent_of_their_mean_size": 123.0}, "ωB97M-V against r²SCAN+rVV10": {"on_each_member's_sign": {"agree": 4, "disagree": 0}, "on_each_pair's_order": {"agree": 5, "disagree": 1}, "mean_difference": -0.0075, "mean_absolute_difference_as_percent_of_the_mean_size": 1.4, "mean_absolute_difference_in_changes_between_members_as_percent_of_their_mean_size": 64.6}, "RPBE against r²SCAN+rVV10": {"on_each_member's_sign": {"agree": 4, "disagree": 0}, "on_each_pair's_order": {"agree": 1, "disagree": 5}, "mean_difference": -3.62, "mean_absolute_difference_as_percent_of_the_mean_size": 59.1, "mean_absolute_difference_in_changes_between_members_as_percent_of_their_mean_size": 363.7}}}, {"quantity": "the energy of the whole removal from this site, in eV", "methods_and_checks": ["A model of a step in thermal atomic layer etching. Materials and reagents are varied systematically, so this pair needn't be a known or workable etch. Each value is the energy of its equation's right side less the left, so a large positive one is a very unfavourable step. What isn't in square brackets is a gas. Each gas is the one written molecule, though some would condense or form dimers, as those of Al and Ga do strongly. Plane-wave PAW DFT, with no zero-point terms. Learned potentials proposed the structures, r²SCAN+rVV10 converged them, and any other method is a single point on those. RPBE has no dispersion term, so can put a state that dispersion binds, as it does a large adsorbed molecule, far too high. This sort of step hasn't been checked against measurements on surfaces. With two or more ligands on the atom, one search alone can miss a far lower form. "], "members": [{"member": "NH₃", "note": "[surface] + NH₃ → [vacancy] + NiF₂(NH₃). In r²SCAN+rVV10 the vacancy can heal by 0.9 eV. HSE06-D3(BJ) is less sure here.", "r²SCAN+rVV10": 4.19, "HSE06-D3(BJ)": 3.79, "rev-vdW-DF2": 2.93, "RPBE": 1.77, "ωB97M-V": 4.21}, {"member": "PMe₃", "note": "[surface] + PMe₃ → [vacancy] + NiF₂(PMe₃). In r²SCAN+rVV10 another spin of NiF₂(PMe₃) lies within 0.3 eV, which the other methods didn't calculate and may prefer. The Ni ion's spin changes, on which methods differ much. In r²SCAN+rVV10 the vacancy can heal by 0.9 eV. HSE06-D3(BJ) is less sure here. Its own record lists a doubt.", "r²SCAN+rVV10": 3.88, "HSE06-D3(BJ)": 3.79, "rev-vdW-DF2": 2.16, "RPBE": 1.32, "ωB97M-V": 4.25}, {"member": "TMEDA", "note": "[surface] + TMEDA → [vacancy] + NiF₂(TMEDA). In r²SCAN+rVV10 another spin of NiF₂(TMEDA) lies within 0.3 eV, which the other methods didn't calculate and may prefer. In r²SCAN+rVV10 the vacancy can heal by 0.9 eV. HSE06-D3(BJ) is less sure here.", "r²SCAN+rVV10": 3.12, "HSE06-D3(BJ)": 2.89, "rev-vdW-DF2": 2.12, "RPBE": 1.4, "ωB97M-V": 3.18}, {"member": "py", "note": "[surface] + pyridine → [vacancy] + NiF₂(py). In r²SCAN+rVV10 the vacancy can heal by 0.9 eV. HSE06-D3(BJ) is less sure here.", "r²SCAN+rVV10": 3.96, "HSE06-D3(BJ)": 3.59, "rev-vdW-DF2": 2.71, "RPBE": 1.67, "ωB97M-V": 4.0}], "agreement": {"margin": 0.03, "all methods but RPBE": {"on_each_member's_sign": {"agree": 4, "disagree": 0}, "on_each_pair's_order": {"agree": 4, "disagree": 2}}, "all methods": {"on_each_member's_sign": {"agree": 4, "disagree": 0}, "on_each_pair's_order": {"agree": 3, "disagree": 3}}, "HSE06-D3(BJ) against r²SCAN+rVV10": {"on_each_member's_sign": {"agree": 4, "disagree": 0}, "on_each_pair's_order": {"agree": 4, "disagree": 1, "too_close_to_tell": 1}, "mean_difference": -0.273, "mean_absolute_difference_as_percent_of_the_mean_size": 7.2, "mean_absolute_difference_in_changes_between_members_as_percent_of_their_mean_size": 32.5}, "rev-vdW-DF2 against r²SCAN+rVV10": {"on_each_member's_sign": {"agree": 4, "disagree": 0}, "on_each_pair's_order": {"agree": 6, "disagree": 0}, "mean_difference": -1.31, "mean_absolute_difference_as_percent_of_the_mean_size": 34.5, "mean_absolute_difference_in_changes_between_members_as_percent_of_their_mean_size": 66.0}, "ωB97M-V against r²SCAN+rVV10": {"on_each_member's_sign": {"agree": 4, "disagree": 0}, "on_each_pair's_order": {"agree": 4, "disagree": 2}, "mean_difference": 0.122, "mean_absolute_difference_as_percent_of_the_mean_size": 3.2, "mean_absolute_difference_in_changes_between_members_as_percent_of_their_mean_size": 32.5}, "RPBE against r²SCAN+rVV10": {"on_each_member's_sign": {"agree": 4, "disagree": 0}, "on_each_pair's_order": {"agree": 5, "disagree": 1}, "mean_difference": -2.25, "mean_absolute_difference_as_percent_of_the_mean_size": 59.3, "mean_absolute_difference_in_changes_between_members_as_percent_of_their_mean_size": 80.5}}}, {"quantity": "the energy of the whole removal from the bulk crystal, in eV", "methods_and_checks": ["A model of a step in thermal atomic layer etching. Materials and reagents are varied systematically, so this pair needn't be a known or workable etch. Each value is the energy of its equation's right side less the left, so a large positive one is a very unfavourable step. What isn't in square brackets is a gas. Each gas is the one written molecule, though some would condense or form dimers, as those of Al and Ga do strongly. Plane-wave PAW DFT, with no zero-point terms. Learned potentials proposed the structures, r²SCAN+rVV10 converged them, and any other method is a single point on those. RPBE has no dispersion term, so can put a state that dispersion binds, as it does a large adsorbed molecule, far too high. This sort of step hasn't been checked against measurements on surfaces. With two or more ligands on the atom, one search alone can miss a far lower form. "], "members": [{"member": "NH₃", "note": "[Ni's share of the crystal] + NH₃ → NiF₂(NH₃).", "r²SCAN+rVV10": 2.23, "HSE06-D3(BJ)": 1.98, "rev-vdW-DF2": 1.41, "RPBE": 0.68, "ωB97M-V": 2.22}, {"member": "PMe₃", "note": "[Ni's share of the crystal] + PMe₃ → NiF₂(PMe₃). In r²SCAN+rVV10 another spin of NiF₂(PMe₃) lies within 0.3 eV, which the other methods didn't calculate and may prefer. The Ni ion's spin changes, on which methods differ much. Its own record lists a doubt.", "r²SCAN+rVV10": 1.91, "HSE06-D3(BJ)": 1.98, "rev-vdW-DF2": 0.64, "RPBE": 0.23, "ωB97M-V": 2.26}, {"member": "TMEDA", "note": "[Ni's share of the crystal] + TMEDA → NiF₂(TMEDA). In r²SCAN+rVV10 another spin of NiF₂(TMEDA) lies within 0.3 eV, which the other methods didn't calculate and may prefer.", "r²SCAN+rVV10": 1.16, "HSE06-D3(BJ)": 1.08, "rev-vdW-DF2": 0.6, "RPBE": 0.31, "ωB97M-V": 1.19}, {"member": "py", "note": "[Ni's share of the crystal] + pyridine → NiF₂(py).", "r²SCAN+rVV10": 1.99, "HSE06-D3(BJ)": 1.77, "rev-vdW-DF2": 1.19, "RPBE": 0.58, "ωB97M-V": 2.01}], "agreement": {"margin": 0.03, "all methods but RPBE": {"on_each_member's_sign": {"agree": 4, "disagree": 0}, "on_each_pair's_order": {"agree": 4, "disagree": 2}}, "all methods": {"on_each_member's_sign": {"agree": 4, "disagree": 0}, "on_each_pair's_order": {"agree": 3, "disagree": 3}}, "HSE06-D3(BJ) against r²SCAN+rVV10": {"on_each_member's_sign": {"agree": 4, "disagree": 0}, "on_each_pair's_order": {"agree": 4, "disagree": 1, "too_close_to_tell": 1}, "mean_difference": -0.12, "mean_absolute_difference_as_percent_of_the_mean_size": 8.5, "mean_absolute_difference_in_changes_between_members_as_percent_of_their_mean_size": 33.4}, "rev-vdW-DF2 against r²SCAN+rVV10": {"on_each_member's_sign": {"agree": 4, "disagree": 0}, "on_each_pair's_order": {"agree": 6, "disagree": 0}, "mean_difference": -0.863, "mean_absolute_difference_as_percent_of_the_mean_size": 47.3, "mean_absolute_difference_in_changes_between_members_as_percent_of_their_mean_size": 65.3}, "ωB97M-V against r²SCAN+rVV10": {"on_each_member's_sign": {"agree": 4, "disagree": 0}, "on_each_pair's_order": {"agree": 4, "disagree": 2}, "mean_difference": 0.0975, "mean_absolute_difference_as_percent_of_the_mean_size": 5.6, "mean_absolute_difference_in_changes_between_members_as_percent_of_their_mean_size": 33.1}, "RPBE against r²SCAN+rVV10": {"on_each_member's_sign": {"agree": 4, "disagree": 0}, "on_each_pair's_order": {"agree": 5, "disagree": 1}, "mean_difference": -1.37, "mean_absolute_difference_as_percent_of_the_mean_size": 75.3, "mean_absolute_difference_in_changes_between_members_as_percent_of_their_mean_size": 79.9}}}]}